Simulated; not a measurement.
{"property": "nucleation of a metal on a surface: a small cluster, flat against heaped", "metal": "Zn", "atoms": 2, "substrate": "monolayer WSe₂", "series": ["Zn clusters on monolayer WSe₂, by the number of atoms", "Clusters of 2 atoms on monolayer WSe₂, by the metal", "Clusters of 2 Zn atoms, by the substrate"], "slab": "It's one free-standing layer. Its cell has 48 atoms.", "method": "Plane-wave PAW DFT, with a dipole correction, a 2×2 k-mesh and 0.03 eV of Gaussian smearing, from which the energies are extrapolated to none. r²SCAN+rVV10 (cutoff 450 eV) chose the structures. PBEsol (420 eV) and rev-vdW-DF2 (420 eV) relaxed those again wherever they give a value, with no wider search. Each of these has its own lattice constant. HSE06+D3(BJ) (420 eV) gives single points on r²SCAN+rVV10's structures. In the DFT code each final energy had a search for lower electronic states with collinear spins, which doesn't try every magnetic order. There is no spin–orbit, zero-point or thermal term, and no vibrations were calculated. The free atom is in each method's lowest state, which needn't be the real atom's.", "search": "The learned potentials PET-MAD-S v1.6.0 and PET-OMat-S v1.0.0 (with D3) and a third one relaxed 350 random, grown and altered starts, and any that split or came within 4.3 Å of its periodic image was dropped. r²SCAN+rVV10 at 450 eV on a 1×1 k-mesh shifted off Γ began to relax 9 of their low structures, and went on with 5, of which 3 had the full settings. A potential also chose some of the relaxations' steps, but every structure here ends on DFT's own forces (at most 0.06 eV/Å, or 0.08 in the other relaxed methods).", "definitions": "A cluster is heaped if an atom sits on top of others, or stands over 1.2 Å above one and clearly further from the slab, so an upright one counts. Any other is called flat, and can be tilted, puckered or even three-dimensional. Either may be a saddle. One under which a bond of the slab has parted counts apart, as reacted. Reactions, alloying and defects weren't searched for. But for their difference, the energies are of the lower of flat and heaped, and a positive binding is a gain.", "known_errors": "This method missed our own marks against measurements. In r²SCAN+rVV10, dimers' binding on metals had a median error of 47% (0.09 eV; always guessing the measured median gives 34%), too strong in 6 of 14, with the right sign in 10 of 11 changes over 0.1 eV. Lone atoms' binding, nearly all on metals, had a median error of 26% (0.53 eV; always guessing the measured median gives 15%), too strong in 21 of 26, with the right sign in 48 of 62 changes over 0.1 eV. Whether the flat cluster of six is the lower gave the observed wetting in 50 of 59 pairs, and wrongly said 'wets' in 9 and 'does not wet' in 0, while guessing that metals alone are wetted gets 50. No nitride, silica or passivated face was among these. A search of twice the effort from another seed, on 25 random pairs of this sort, ended over 0.1 eV lower for 8 of 129 structures and as much higher for 1 (by at most 1.2 eV, or 11% of that one's binding against free atoms). It found 6 forms that the first hadn't, and missed 3. With a denser mesh (and a metal one layer thicker) or a wider sheet, the binding per atom of 12 clusters of four against free atoms moved by at most 0.09 eV (2%). Heaped less flat moved by at most 0.11 eV (10% of its mean size), but for one case whose new search missed the lowest heap, by 2.0 eV.", "doubts": ["Some of these results are doubtful; see the notes after them."], "energies_eV": {"heaped less flat, for the whole cluster (positive if flat is lower)": {"r²SCAN+rVV10": 0.26, "PBEsol": 0.22, "rev-vdW-DF2": 0.17, "HSE06+D3(BJ)": 0.18}, "binding per atom, against lone adatoms": {"r²SCAN+rVV10": 0.1, "PBEsol": 0.12, "rev-vdW-DF2": 0.04, "HSE06+D3(BJ)": -0.06}, "binding of the last atom, against a lone adatom": {"r²SCAN+rVV10": 0.2, "PBEsol": 0.25, "rev-vdW-DF2": 0.08, "HSE06+D3(BJ)": -0.12}, "energy per atom over the bulk metal": {"r²SCAN+rVV10": 1.4, "PBEsol": 1.32, "rev-vdW-DF2": 0.91}, "binding per atom, against free atoms": {"r²SCAN+rVV10": 0.28, "PBEsol": 0.27, "rev-vdW-DF2": 0.19, "HSE06+D3(BJ)": 0.37}}, "agreement_on_the_sign": {"heaped less flat, for the whole cluster (positive if flat is lower)": "all 4 methods agree", "binding per atom, against lone adatoms": "the methods disagree"}, "structures_in_r²SCAN+rVV10": {"surface_cell_ang": [[13.2, 0.0], [6.6, 11.43]], "flat": {"shape": "a line", "raised_atoms": 0, "distances_between_neighbours_ang": [2.74], "each_atom's_nearest_in_the_slab_ang": ["Se 3.23", "Se 3.24"], "heights_over_the_clean_slab's_highest_atom_but_H_ang": [2.72, 2.72], "largest_move_of_a_slab_atom_but_H_ang": 0.01, "bader_charge_e": 0.13, "atoms'_Hirshfeld_moments_muB": [0.0, 0.0], "moment_of_the_cell_muB": 0.0, "highest_filled_and_lowest_empty_level_on_the_mesh_from_the_vacuum_eV": [-5.12, -3.48], "binding_within_the_cluster_lifted_off_and_frozen_eV": 0.06, "binding_of_that_frozen_cluster_to_the_slab_eV": 0.5, "distance_to_its_periodic_image_ang": 10.5, "atoms_from_its_middle_ang": ["Zn -0.69 1.19 0.00", "Zn 0.69 -1.19 0.00"], "nearest_slab_atoms_ang": ["Se -0.94 -0.55 -2.72", "Se 0.72 2.32 -2.72", "Se 2.37 -0.54 -2.72", "Se -2.58 2.32 -2.72", "Se 0.72 -3.40 -2.72"]}, "heaped": {"shape": "a line", "raised_atoms": 1, "distances_between_neighbours_ang": [2.89], "each_atom's_nearest_in_the_slab_ang": ["Se 5.79", "Se 3.33"], "heights_over_the_clean_slab's_highest_atom_but_H_ang": [5.58, 2.73], "largest_move_of_a_slab_atom_but_H_ang": 0.01, "bader_charge_e": 0.1, "atoms'_Hirshfeld_moments_muB": [0.0, 0.0], "moment_of_the_cell_muB": 0.0, "highest_filled_and_lowest_empty_level_on_the_mesh_from_the_vacuum_eV": [-5.07, -3.43], "binding_within_the_cluster_lifted_off_and_frozen_eV": 0.08, "binding_of_that_frozen_cluster_to_the_slab_eV": 0.23, "distance_to_its_periodic_image_ang": 13.0, "atoms_from_its_middle_ang": ["Zn -0.17 0.19 1.42", "Zn 0.17 -0.19 -1.42"], "nearest_slab_atoms_ang": ["Se 0.18 1.72 -4.15", "Se -1.48 -1.15 -4.15", "Se 1.83 -1.15 -4.15"]}}, "states_in_HSE06+D3(BJ)": {"flat": {"moment_of_the_cell_muB": 0.0, "highest_filled_and_lowest_empty_level_on_the_mesh_from_the_vacuum_eV": [-5.11, -3.2]}, "heaped": {"moment_of_the_cell_muB": 0.0, "highest_filled_and_lowest_empty_level_on_the_mesh_from_the_vacuum_eV": [-5.09, -3.17]}, "clean slab": {"band_edges_from_the_vacuum_on_a_3x3_mesh_through_Gamma_eV": [-5.48, -3.44]}, "D3's_part_of_heaped_less_flat_which_can_jump_with_coordination_eV": 0.14}, "lone_adatom": {"binding_against_the_free_atom_eV": {"r²SCAN+rVV10": 0.18, "PBEsol": 0.14, "rev-vdW-DF2": 0.15, "HSE06+D3(BJ)": 0.43}, "in_r²SCAN+rVV10": {"each_atom's_nearest_in_the_slab_ang": ["Se 3.43"], "heights_over_the_clean_slab's_highest_atom_but_H_ang": [2.86], "largest_move_of_a_slab_atom_but_H_ang": 0.01, "bader_charge_e": 0.05, "atoms'_Hirshfeld_moments_muB": [0.0], "moment_of_the_cell_muB": 0.0, "highest_filled_and_lowest_empty_level_on_the_mesh_from_the_vacuum_eV": [-5.57, -3.47]}}, "free_atom's_unpaired_electrons": {"r²SCAN+rVV10": 0.0, "PBEsol": 0.0, "rev-vdW-DF2": 0.0, "HSE06+D3(BJ)": 0.0}, "bulk_metal_cohesive_energy_eV": {"r²SCAN+rVV10": 1.69, "PBEsol": 1.58, "rev-vdW-DF2": 1.1}, "clean_slab_in_r²SCAN+rVV10": {"band_edges_from_the_vacuum_on_a_3x3_mesh_through_Gamma_eV": [-5.35, -3.64]}, "notes_on_the_results": {"doubts": ["The program questioned the state or energy of the flat cluster in HSE06+D3(BJ) (dispersion_reference_change) and the heaped cluster in HSE06+D3(BJ) (dispersion_reference_change)."]}, "run_times": ["relaxations with a learned potential, and not DFT, 5 runs (49 to 50 atoms): 1 to 4 s each on one shared H100.", "search for a cluster's structures on the learned potential PET-MAD-S v1.6.0, 2 runs (49 to 50 atoms): 87 to 127 s each on 8 vCPUs (AMD EPYC, Intel Xeon).", "search for a cluster's structures on the learned potential PET-OMat-S v1.0.0, 2 runs (49 to 50 atoms): 73 to 80 s each on 8 vCPUs (AMD EPYC, Intel Xeon).", "r²SCAN+rVV10 points of a first look at a cluster, in the DFT code, 5 runs (49 to 50 atoms): 28 to 164 s each on 8 vCPUs (AMD EPYC, AMD EPYC 9755, Intel Xeon).", "r²SCAN+rVV10 points of a first look at a cluster (first steps chosen on PET-MAD-S v1.6.0, corrected to them), in the DFT code, 7 runs (49 to 50 atoms): 56 to 153 s each on 8 vCPUs (AMD EPYC, AMD EPYC 9755, Intel Xeon).", "r²SCAN+rVV10 points of a first look at a cluster (first steps chosen on PET-OMat-S v1.0.0, corrected to them), in the DFT code, 3 runs (49 to 50 atoms): 40 to 190 s each on 8 vCPUs (AMD EPYC 9755, Intel Xeon).", "r²SCAN+rVV10 points that relax a cluster, in the DFT code, 3 runs (50 atoms): 65 to 88 s each on 8 vCPUs (AMD EPYC, Intel Xeon).", "r²SCAN+rVV10 points that relax a cluster (first steps chosen on PET-MAD-S v1.6.0, corrected to them), in the DFT code, 2 runs (49 to 50 atoms): 36 to 39 s each on 8 vCPUs (AMD EPYC, Intel Xeon).", "r²SCAN+rVV10 points that relax a cluster, with the search for lower states (first steps chosen on PET-MAD-S v1.6.0, corrected to them), in the DFT code, 4 runs (49 to 50 atoms): 285 to 860 s each on 16 vCPUs (AMD EPYC, Intel Xeon).", "r²SCAN+rVV10 points that relax a cluster, with the search for lower states, in the DFT code (50 atoms): 978 s on 16 vCPUs (Intel Xeon).", "PBEsol points that relax a cluster, with the search for lower states (first steps chosen on PET-MAD-S v1.6.0, corrected to them), in the DFT code, 3 runs (49 to 50 atoms): 77 to 252 s each on 16 vCPUs (AMD EPYC, Intel Xeon).", "rev-vdW-DF2 points that relax a cluster, with the search for lower states (first steps chosen on PET-MAD-S v1.6.0, corrected to them), in the DFT code, 3 runs (49 to 50 atoms): 139 to 506 s each on 16 vCPUs (Intel Xeon).", "HSE06+D3(BJ) single point of a cluster on its slab, with the search for lower states, in the DFT code, 3 runs (49 to 50 atoms): 1,010 to 2,380 s each on 32 vCPUs (Intel Xeon).", "r²SCAN+rVV10 single points of a cluster lifted off its slab, with the search for lower states, in the DFT code, 2 runs (2 atoms): 26 to 29 s each on 8 vCPUs (AMD EPYC).", "r²SCAN+rVV10 scan of a sheet's lattice constant in the DFT code (3 atoms): 15 s on 8 vCPUs (AMD EPYC).", "r²SCAN+rVV10 relaxation of a clean slab (48 atoms): 223 s on 16 vCPUs (AMD EPYC).", "test of whether clusters break a slab's bonds, on the learned potential PET-MAD-S v1.6.0 (52 atoms): 48 s on 4 vCPUs (Intel Xeon).", "test of whether clusters break a slab's bonds, on the learned potential PET-OMat-S v1.0.0 (52 atoms): 44 s on 4 vCPUs (Intel Xeon).", "drawing of a cluster's random starts, 14 runs (49 to 54 atoms): 2 to 7 s each on 4 vCPUs (AMD EPYC, Intel Xeon).", "PBEsol scan of a sheet's lattice constant in the DFT code (3 atoms): 18 s on 8 vCPUs (AMD EPYC).", "PBEsol relaxation of a clean slab, 2 runs (48 atoms): 10 to 51 s each on 16 vCPUs (AMD EPYC).", "rev-vdW-DF2 scan of a sheet's lattice constant in the DFT code (3 atoms): 22 s on 8 vCPUs (AMD EPYC).", "rev-vdW-DF2 relaxation of a clean slab, 2 runs (48 atoms): 14 to 85 s each on 16 vCPUs (AMD EPYC).", "r²SCAN+rVV10 single point of a clean slab, with the search for lower states, in the DFT code (48 atoms): 201 s on 16 vCPUs (AMD EPYC).", "r²SCAN+rVV10 states of a free atom in the DFT code (1 atoms): 23 s on 8 vCPUs (AMD EPYC).", "r²SCAN+rVV10 relaxation of a bulk metal in the DFT code (2 atoms): 10 s on 8 vCPUs (AMD EPYC).", "r²SCAN+rVV10 single point of a clean slab, for its band edges, in the DFT code (48 atoms): 7 s on one H200.", "PBEsol single point of a clean slab, with the search for lower states, in the DFT code (48 atoms): 54 s on 16 vCPUs (AMD EPYC).", "PBEsol states of a free atom in the DFT code (1 atoms): 11 s on 8 vCPUs (AMD EPYC).", "PBEsol relaxation of a bulk metal in the DFT code (2 atoms): 8 s on 8 vCPUs (AMD EPYC).", "rev-vdW-DF2 single point of a clean slab, with the search for lower states, in the DFT code (48 atoms): 63 s on 16 vCPUs (AMD EPYC).", "rev-vdW-DF2 states of a free atom in the DFT code (1 atoms): 14 s on 8 vCPUs (AMD EPYC).", "rev-vdW-DF2 relaxation of a bulk metal in the DFT code (2 atoms): 12 s on 8 vCPUs (AMD EPYC).", "HSE06+D3(BJ) single point of a clean slab, with the search for lower states, in the DFT code (48 atoms): 40 s on one H200.", "HSE06+D3(BJ) states of a free atom in the DFT code (1 atoms): 31 s on 8 vCPUs (AMD EPYC 9755).", "HSE06+D3(BJ) single point of a clean slab, for its band edges, in the DFT code (48 atoms): 12 s on one H200."]}